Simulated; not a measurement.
{"material": "P6/mmm SrPd₅(10-10) on P-4m2 InGaP₂(001) [zincblende (100)]", "family": "metals on semiconductors and insulators", "design": {"substrate": "InGaP2", "film": "SrPd5", "fit": 1}, "method": "One abrupt interface between two stoichiometric slabs in vacuum, at 0 K, with the film strained to the substrate. Indices are on the axes of each space group's standard setting. Each crystal was relaxed beforehand in r²SCAN+rVV10 in VASP. The learned potential PET-MAD ranked its faces and endings, and with D3 chose the arrangement, and but for magnetic metals and some other magnets set the film's thinning and inner displacements and each slab's far face, which DFT holds as they are. r²SCAN+rVV10 in our DFT code (PAW, 480 eV, dipole correction) relaxed up to 6 Å on each side of the interface, and the same atoms of each slab alone, for up to three pairs of endings. The values are those of the pair with the highest work of separation less the cost of its two cuts, which is the potential's less what the bare slabs gain in DFT. Band edges are those of the unstrained bulk crystals in HSE06, plus any spin–orbit shift from r²SCAN in VASP, lined up by the atoms' potentials in each slab's middle, and followed to the interface along any field there.", "check_against_measurements": {"summary": "The barriers were compared with published measurements on 249 pairs, whatever face was measured and with a pair's two barriers related by its measured gap, and were 0.45 eV off for electrons and 0.53 for holes (root mean square), with the largest misses on wide gaps. Their differences between two substrates under one metal beat predicting none, though for electrons only narrowly without the gaps of over 5 eV, but those between two metals on one substrate didn't: they were 0.44 eV off against 0.38, though 70% of those measured at 0.2 eV or more had the right sign. The works were compared with those of 62 pairs, mostly from liquid drops on ceramics or glass and then raised by 28% (the median by which the solid metals' calculated surface energies exceed their liquids' measured surface tensions), and were 0.76 J/m² too high on average, most of all on nitrides, SiC and diamond, and their differences were worse than predicting none (1.04 against 0.54 J/m²). The dipole is unchecked. Where two metals' barriers were calculated to differ by 0.65 eV or more, the measured difference was typically a third of that, so a ranking of metals is the calculation's, and may not hold in real contacts. The 25 electron barriers that were calculated at 0.6 eV or less, with 1.5 eV or more for holes, were 0.5 eV too low on average. About a fifth of the library was added after this comparison: most of its magnets, ordered alloys and semimetals, every crystal of over 24 atoms, and those with Pr, Nd or a noble gas. Eleven electron barriers with those metals, seven of them Cr's, were then 0.77 eV off, or 0.43 without Cr on BN, which was 2.2 eV too low. Three more were stopped unfinished.", "properties": {"electron barrier": {"bar": "missed, with an error in a change of substrate of 0.63 eV, against a bar of 0.40 and 1.31 for predicting no change", "least_change_taken_as_resolved": "0.65 eV"}, "hole barrier": {"bar": "missed, with an error in a change of substrate of 0.80 eV, against a bar of 0.40 and 1.71 for predicting no change", "least_change_taken_as_resolved": "0.8 eV"}}, "failed": {"a barrier's change between two metals on one substrate": "an error of 0.44 eV, against a bar of 0.40 and 0.38 for predicting no change", "work of separation": "an error in a change of 1.04 J/m², against a bar of 0.45 and 0.54 for predicting no change"}}, "warnings": ["Under this face, InGaP₂'s ordered cell has planes with unlike shares of In and Ga, where a random alloy's are alike. So its bare levels and the values belong to this ordering and ending, and needn't be the alloy's.", "InGaP₂ is a small ordered cell, which stands for a crystal whose mixed atoms are usually disordered. Its gap and band edges may differ from a random one's by a few tenths of an eV.", "Nothing tests how far the two crystals would react in time, or whether this interface could be grown. Other faces, endings or oxygen contents can give very different values."], "caution": "Some of these results are doubtful; see the notes after them.", "substrate": {"formula": "InGaP2", "space_group": "P-4m2", "lattice_lengths_A": [3.985, 3.985, 5.709], "face": "(001)", "cells_in_the_ending": 2, "outer_planes_before_relaxing": "In, P₂ at 1.5 Å, Ga₂ at 2.9 Å", "on_the_relaxed_bare_face": "each element's outermost atom lies at a depth of 0.0 Å for In, 0.4 Å for P and 1.7 Å for Ga", "hse06_gap_eV": 1.78, "r2scan_rvv10_gap_without_spin_orbit_coupling_eV": 1.39, "spin_orbit_coupling_included": true, "bare_ionisation_energy_eV": 4.9, "bare_electron_affinity_eV": 3.12}, "film": {"formula": "SrPd5", "space_group": "P6/mmm", "lattice_lengths_A": [5.387, 5.387, 4.39], "face": "(10-10)", "cells_in_the_ending": 1, "outer_planes_before_relaxing": "Pd, Pd₂ at 0.8 Å, Pd at 1.6 Å", "on_the_relaxed_bare_face": "each element's outermost atom lies at a depth of 0.0 Å for Pd and 3.0 Å for Sr", "note": "The lattice lengths are the unstrained crystal's, and the bare levels the strained film's.", "bare_work_function_eV": 5.29}, "fit": "4 cells of SrPd₅(10-10) on 6 of InGaP₂(001), with [1-210] along [110], in 95.3 Å² and 168 atoms; the film is strained by +4.6% and −3.7% in the plane and +0.3% along its normal", "values": {"electron_barrier_eV": 1.0, "hole_barrier_eV": 0.78, "work_of_separation_J_per_m2": 2.82, "shortest_distance_across_A": 2.24, "interface_dipole_eV": 1.17}, "standard_errors": {"work_of_separation_J_per_m2": 0.09, "electron_barrier_eV": 0.04, "hole_barrier_eV": 0.04, "interface_dipole_eV": 0.26, "shortest_distance_across_A": 0.01}, "definitions": {"electron_barrier_eV": "The substrate's conduction edge less the Fermi level.", "hole_barrier_eV": "The Fermi level less the substrate's valence edge.", "work_of_separation_J_per_m2": "The energy to part the interface into two relaxed slabs, with the film still strained.", "shortest_distance_across_A": "The shortest distance between an atom of the substrate and one of the film.", "interface_dipole_eV": "How far joining raises the film's levels against the substrate's, from where a common vacuum level puts them.", "standard_errors": "Rough allowances for tied endings, a field in a slab, charge in r²SCAN's bands or a semimetal's gap on the k-mesh. They aren't statistical, and leave out the method's own error."}, "search": ["the learned potential PET-MAD, with D3's dispersion, relaxed 32 placings of 4 pairs of endings, and has a work of separation of 2.90 J/m² for this one", "InGaP₂(001) is made neutral by a partly filled outer plane, and ends, before relaxing and in 2 cells of its face, in In, P₂ at 1.5 Å, Ga₂ at 2.9 Å", "SrPd₅ ends, before relaxing and in one cell of its face, in Pd, Pd₂ at 0.8 Å, Pd at 1.6 Å", "InGaP₂'s indices are on its ordered cell's axes, and its (001) is the (100) face of its parent zincblende"], "other_endings": ["in the same DFT with InGaP₂ ending in Ga, P₂ at 1.3 Å, In₂ at 2.9 Å, which ranks 0.11 J/m² behind: electron barrier 1.08 eV, hole barrier 0.70 eV, dipole +0.65 eV and work of separation 2.63 J/m², with a bare ionisation energy of 5.34 eV for InGaP₂ and Pd–P nearest across (its joined cell's furthest atom, of P, moved 1.91 Å; less sure, for a rearranged joined cell and the start of a reaction or of mixing)", "in the same DFT with SrPd₅ ending in SrPd, Pd at 1.6 Å, Pd₂ at 2.3 Å, which ranks 0.70 J/m² behind: electron barrier 0.99 eV, hole barrier 0.79 eV, dipole −0.99 eV and work of separation 2.13 J/m², with a bare work function of 3.12 eV for SrPd₅ and Pd–P nearest across (its joined cell's furthest atom, of Pd, moved 2.15 Å; less sure, for a rearranged joined cell)", "another pair of endings ties with the first, in this ranking or in the potential's alone, so its values could have come first"], "bonding": "shortest distance across 2.24 Å (Pd–P, the film's atom first); contacts within 1.17 times their covalent radii and 0.7 Å of both atoms' shortest: Pd–P 14.7 per nm² at 2.24–2.64 Å, Pd–Ga 2.1 per nm² at 2.49–2.90 Å, Pd–In 17.8 per nm² at 2.59–3.00 Å", "structure": {"cell_A": [[3.985, 3.985, 0.0], [-11.954, 11.954, 0.0], [0.0, 0.0, 48.0]], "symbols": "In P P Ga Ga P P In In P P Ga Ga P P In In P P Ga Ga P P In In P P Ga Ga P P In In P P Ga Ga P P In In P P Ga Ga P P In In P P Ga Ga P P In In P P Ga Ga P P In In P P Ga Ga P P In In P P Ga Ga P P In In P P Ga Ga P P In In P P Ga Ga P P In Sr Pd Pd Pd Pd Pd Sr Pd Pd Pd Pd Pd Sr Pd Pd Pd Pd Pd Sr Pd Pd Pd Pd Pd Sr Pd Pd Pd Pd Pd Sr Pd Pd Pd Pd Pd Sr Pd Pd Pd Pd Pd Sr Pd Pd Pd Pd Pd Sr Pd Pd Pd Pd Pd Sr Pd Pd Pd Pd Pd Sr Pd Pd Pd Pd Pd Sr Pd Pd Pd Pd Pd", "substrate_atoms": 96, "positions_from_the_learned_potential_A": [[-0.01, 0.01, 6.81], [-0.0, 5.62, 7.15], [-0.0, 2.36, 7.15], [-2.0, 5.98, 8.54], [1.99, 5.98, 8.54], [2.01, 3.98, 9.87], [-2.01, 3.98, 9.87], [0.0, 0.0, 11.42], [-0.0, 3.98, 11.42], [0.0, 5.98, 12.97], [-0.0, 1.99, 12.97], [-1.99, 5.98, 14.27], [-1.99, 1.99, 14.27], [1.99, 3.98, 15.58], [-1.99, 3.98, 15.58], [0.0, 0.0, 17.13], [-0.0, 3.98, 17.13], [0.0, 5.98, 18.68], [-0.0, 1.99, 18.68], [-1.99, 5.98, 19.98], [-1.99, 1.99, 19.98], [1.99, 3.98, 21.29], [-1.99, 3.98, 21.29], [0.0, 0.0, 22.84], [-0.0, 3.98, 22.84], [-0.04, 5.97, 24.45], [-0.1, 2.0, 24.34], [-2.0, 6.1, 25.87], [-2.04, 2.19, 25.69], [-11.87, 11.89, 27.76], [-2.12, 4.06, 27.18], [0.89, 3.65, 27.75], [-3.99, 3.99, 6.81], [-3.99, 9.61, 7.15], [-3.99, 6.35, 7.15], [-5.98, 9.96, 8.54], [-2.0, 9.96, 8.54], [-1.98, 7.97, 9.87], [-5.99, 7.97, 9.87], [-3.98, 3.98, 11.42], [-3.98, 7.97, 11.42], [-3.98, 9.96, 12.97], [-3.98, 5.98, 12.97], [-5.98, 9.96, 14.27], [-5.98, 5.98, 14.27], [-1.99, 7.97, 15.58], [-5.98, 7.97, 15.58], [-3.98, 3.98, 17.13], [-3.98, 7.97, 17.13], [-3.98, 9.96, 18.68], [-3.98, 5.98, 18.68], [-5.98, 9.96, 19.98], [-5.98, 5.98, 19.98], [-1.99, 7.97, 21.29], [-5.98, 7.97, 21.29], [-3.98, 3.98, 22.84], [-3.98, 7.97, 22.84], [-3.99, 9.96, 24.36], [-3.91, 5.98, 24.39], [-5.88, 9.98, 25.81], [-5.96, 5.99, 25.59], [-1.95, 8.16, 27.12], [-5.94, 7.91, 26.93], [-4.41, 7.12, 28.78], [-7.97, 7.98, 6.81], [-7.97, 13.59, 7.15], [-7.97, 10.33, 7.15], [1.99, 1.99, 8.54], [-5.98, 13.95, 8.54], [-5.96, 11.95, 9.87], [-9.98, 11.95, 9.87], [-7.97, 7.97, 11.42], [-7.97, 11.95, 11.42], [-7.97, 13.95, 12.97], [-7.97, 9.96, 12.97], [1.99, 1.99, 14.27], [-5.98, 13.95, 14.27], [-5.98, 11.95, 15.58], [-9.96, 11.95, 15.58], [-7.97, 7.97, 17.13], [-7.97, 11.95, 17.13], [-7.97, 13.95, 18.68], [-7.97, 9.96, 18.68], [1.99, 1.99, 19.98], [-5.98, 13.95, 19.98], [-5.98, 11.95, 21.29], [-9.96, 11.95, 21.29], [-7.97, 7.97, 22.84], [-7.97, 11.95, 22.84], [-8.0, 13.93, 24.39], [-7.84, 9.97, 24.38], [1.89, 2.23, 25.63], [-5.89, 13.77, 25.55], [-5.58, 11.99, 27.17], [-10.11, 11.95, 26.46], [-8.15, 12.26, 28.02], [-1.28, 1.35, 40.97], [-0.78, 4.83, 41.19], [0.72, 3.34, 39.63], [0.22, 5.83, 38.83], [-1.77, 3.83, 38.84], [-1.27, 1.34, 38.01], [0.72, 3.34, 36.49], [-2.77, 2.84, 36.49], [-1.28, 1.34, 34.94], [-1.77, 3.84, 34.17], [0.22, 5.83, 34.17], [0.72, 3.36, 33.4], [-1.2, 1.35, 31.77], [-0.77, 4.88, 31.81], [0.81, 3.43, 30.37], [0.36, 5.96, 29.44], [-1.57, 4.06, 29.38], [-1.26, 1.72, 28.04], [-4.26, 4.34, 40.97], [-3.77, 7.82, 41.19], [-2.27, 6.33, 39.63], [-2.77, 8.82, 38.83], [-4.76, 6.82, 38.84], [-4.26, 4.33, 38.01], [-2.27, 6.33, 36.49], [-5.76, 5.83, 36.49], [-4.26, 4.33, 34.94], [-4.76, 6.82, 34.17], [-2.77, 8.82, 34.17], [-2.34, 6.36, 33.24], [-3.94, 4.01, 31.77], [-3.08, 8.53, 31.71], [-2.3, 6.44, 30.27], [-2.48, 9.07, 29.22], [-4.99, 6.63, 31.39], [-4.04, 4.41, 28.33], [-7.25, 7.33, 40.97], [-6.75, 10.81, 41.19], [-5.26, 9.31, 39.63], [-5.76, 11.8, 38.83], [-7.75, 9.81, 38.84], [-7.25, 7.32, 38.01], [-5.26, 9.32, 36.49], [-8.75, 8.82, 36.49], [-7.25, 7.32, 34.94], [-7.75, 9.81, 34.17], [-5.76, 11.81, 34.17], [-5.23, 9.22, 33.28], [-3.65, 11.62, 31.78], [-6.73, 10.74, 31.85], [-5.12, 9.31, 30.21], [-5.97, 11.76, 29.5], [-7.73, 9.64, 29.46], [-3.68, 11.24, 28.23], [-10.24, 10.32, 40.97], [-9.74, 13.8, 41.19], [-8.25, 12.3, 39.63], [-8.75, 14.79, 38.83], [-10.74, 12.8, 38.84], [-10.24, 10.31, 38.01], [-8.25, 12.31, 36.49], [-11.74, 11.8, 36.49], [-10.24, 10.31, 34.94], [-10.74, 12.8, 34.17], [-8.74, 14.79, 34.17], [-8.28, 12.25, 33.4], [-6.49, 14.21, 31.8], [-9.75, 13.82, 31.88], [-8.53, 12.0, 30.55], [-8.76, 14.58, 29.42], [-10.89, 12.82, 29.59], [-10.15, 10.26, 28.35]], "relaxed_positions_A": [[-0.01, 0.01, 6.81], [-0.0, 5.62, 7.15], [-0.0, 2.36, 7.15], [-2.0, 5.98, 8.54], [1.99, 5.98, 8.54], [2.01, 3.98, 9.87], [-2.01, 3.98, 9.87], [0.0, 0.0, 11.42], [0.0, 3.98, 11.42], [0.0, 5.98, 12.97], [0.0, 1.99, 12.97], [-1.99, 5.98, 14.27], [-1.99, 1.99, 14.27], [1.99, 3.98, 15.58], [-1.99, 3.98, 15.58], [0.0, 0.0, 17.13], [0.0, 3.98, 17.13], [0.0, 5.98, 18.68], [0.0, 1.99, 18.68], [-1.99, 5.98, 19.98], [-1.99, 1.99, 19.98], [1.99, 3.98, 21.29], [-1.99, 3.98, 21.29], [0.0, 0.0, 22.84], [0.0, 3.98, 22.84], [-0.05, 5.97, 24.46], [-0.09, 2.0, 24.34], [-2.01, 6.13, 25.88], [-2.03, 2.23, 25.66], [-11.9, 11.91, 27.84], [-2.17, 4.1, 27.16], [1.07, 3.71, 27.8], [-3.99, 3.99, 6.81], [-3.99, 9.61, 7.15], [-3.99, 6.35, 7.15], [-5.98, 9.96, 8.54], [-2.0, 9.96, 8.54], [-1.98, 7.97, 9.87], [-5.99, 7.97, 9.87], [-3.98, 3.98, 11.42], [-3.98, 7.97, 11.42], [-3.98, 9.96, 12.97], [-3.98, 5.98, 12.97], [-5.98, 9.96, 14.27], [-5.98, 5.98, 14.27], [-1.99, 7.97, 15.58], [-5.98, 7.97, 15.58], [-3.98, 3.98, 17.13], [-3.98, 7.97, 17.13], [-3.98, 9.96, 18.68], [-3.98, 5.98, 18.68], [-5.98, 9.96, 19.98], [-5.98, 5.98, 19.98], [-1.99, 7.97, 21.29], [-5.98, 7.97, 21.29], [-3.98, 3.98, 22.84], [-3.98, 7.97, 22.84], [-4.0, 9.96, 24.37], [-3.92, 5.98, 24.39], [-5.9, 9.96, 25.82], [-5.97, 6.0, 25.59], [-1.97, 8.18, 27.12], [-5.94, 7.9, 26.95], [-4.5, 7.08, 28.89], [-7.97, 7.98, 6.81], [-7.97, 13.59, 7.15], [-7.97, 10.33, 7.15], [1.99, 1.99, 8.54], [-5.98, 13.95, 8.54], [-5.96, 11.95, 9.87], [-9.98, 11.95, 9.87], [-7.97, 7.97, 11.42], [-7.97, 11.95, 11.42], [-7.97, 13.95, 12.97], [-7.97, 9.96, 12.97], [1.99, 1.99, 14.27], [-5.98, 13.95, 14.27], [-5.98, 11.95, 15.58], [-9.96, 11.95, 15.58], [-7.97, 7.97, 17.13], [-7.97, 11.95, 17.13], [-7.97, 13.95, 18.68], [-7.97, 9.96, 18.68], [1.99, 1.99, 19.98], [-5.98, 13.95, 19.98], [-5.98, 11.95, 21.29], [-9.96, 11.95, 21.29], [-7.97, 7.97, 22.84], [-7.97, 11.95, 22.84], [-8.02, 13.93, 24.39], [-7.86, 9.97, 24.4], [1.88, 2.22, 25.67], [-5.92, 13.79, 25.55], [-5.64, 11.99, 27.15], [-10.15, 11.94, 26.51], [-8.14, 12.21, 28.05], [-1.25, 1.35, 41.01], [-0.75, 4.84, 41.23], [0.74, 3.34, 39.67], [0.25, 5.83, 38.88], [-1.75, 3.84, 38.88], [-1.25, 1.35, 38.06], [0.74, 3.35, 36.54], [-2.74, 2.84, 36.54], [-1.25, 1.35, 34.99], [-1.74, 3.84, 34.22], [0.25, 5.83, 34.22], [0.74, 3.37, 33.42], [-1.19, 1.33, 31.81], [-0.76, 4.87, 31.83], [0.8, 3.38, 30.41], [0.43, 5.93, 29.47], [-1.54, 4.1, 29.38], [-1.15, 1.88, 27.97], [-4.24, 4.34, 41.01], [-3.74, 7.83, 41.23], [-2.24, 6.33, 39.67], [-2.74, 8.82, 38.88], [-4.74, 6.83, 38.88], [-4.24, 4.34, 38.06], [-2.25, 6.34, 36.54], [-5.73, 5.83, 36.54], [-4.24, 4.34, 34.99], [-4.73, 6.83, 34.22], [-2.74, 8.82, 34.22], [-2.3, 6.36, 33.31], [-3.9, 4.01, 31.81], [-3.09, 8.5, 31.75], [-2.27, 6.46, 30.29], [-2.53, 9.03, 29.23], [-4.99, 6.61, 31.49], [-4.05, 4.37, 28.35], [-7.22, 7.33, 41.01], [-6.73, 10.81, 41.23], [-5.23, 9.32, 39.67], [-5.73, 11.81, 38.88], [-7.72, 9.82, 38.88], [-7.22, 7.33, 38.06], [-5.23, 9.33, 36.54], [-8.72, 8.82, 36.54], [-7.22, 7.33, 34.99], [-7.72, 9.82, 34.22], [-5.73, 11.81, 34.22], [-5.21, 9.24, 33.34], [-3.62, 11.63, 31.82], [-6.69, 10.75, 31.89], [-5.09, 9.34, 30.27], [-5.97, 11.78, 29.54], [-7.69, 9.61, 29.49], [-3.74, 11.24, 28.22], [-10.21, 10.32, 41.01], [-9.72, 13.8, 41.23], [-8.22, 12.31, 39.67], [-8.72, 14.8, 38.88], [-10.71, 12.8, 38.88], [-10.21, 10.31, 38.06], [-8.22, 12.31, 36.54], [-11.71, 11.81, 36.54], [-10.21, 10.32, 34.99], [-10.71, 12.81, 34.22], [-8.72, 14.8, 34.22], [-8.26, 12.25, 33.44], [-6.47, 14.18, 31.87], [-9.72, 13.82, 31.91], [-8.54, 11.95, 30.61], [-8.75, 14.51, 29.46], [-10.89, 12.78, 29.66], [-10.13, 10.28, 28.41]], "largest_force_eV_per_A": 0.03}, "notes_on_the_results": {"known_limit": "Against measurements of liquid metals on crystals with a gap, this method's works of separation did worse than predicting no change. They are those of ideal, clean faces, and can be many times the measured ones, above all on diamond, SiC and nitrides. ", "warnings": ["InGaP₂'s bare levels, and so the dipole, are those of its partly filled plane, and may be far from a real surface's. So may the line-up, where the crystals hardly bond.", "The joined cell has rearranged, moving an atom of P in InGaP₂ by 2.2 Å and an atom of Pd in SrPd₅ by 2.0 Å, and another search could end elsewhere.", "The crystals have begun to react or mix, and the values include that. These atoms have lost at least half of their shortest bonds to their own crystal, and are bonded to the other: 1 P of InGaP₂ (from Ga to Pd) and 2 In of InGaP₂ (from P to Pd)."]}, "run_times": ["structure search with the learned potential PET-MAD and D3 (168 atoms): 401 s on 16 vCPUs (AMD EPYC).", "r²SCAN+rVV10 potentials and edges of a bulk crystal in our DFT code (4 atoms): 5 s on 16 vCPUs (AMD EPYC).", "HSE06 band edges of a bulk crystal in our DFT code (4 atoms): 8 s on 16 vCPUs (AMD EPYC).", "r²SCAN+rVV10 relaxation of a slab in our DFT code, 7 runs (72 to 168 atoms): 85 to 1,433 s each on 16 vCPUs (Intel Xeon).", "r²SCAN+rVV10 single point of a slab in our DFT code, 3 runs (168 atoms): 242 to 452 s each on 60 vCPUs (AMD EPYC, Intel Xeon).", "r²SCAN+rVV10 single point of a slab in our DFT code, 4 runs (72 to 96 atoms): 123 to 191 s each on 16 vCPUs (Intel Xeon)."]}